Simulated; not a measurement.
{"reaction": "Ru(tmm)(CO)2 + CH4 → RuH(CH3)(tmm)(CO)2", "what": "Oxidative addition in the gas: the metal inserts into the C–H bond of CH4.", "abbreviations": {"tmm": "trimethylenemethane, C4H6"}, "about": "One reaction of two uncharged molecules in the gas. The first is a precursor for atomic layer or chemical vapour deposition, a fragment of one or the product of its earlier exchanges, and the other a co-reactant, etchant, by-product or radical that it may meet. Such reactions run where doses overlap, and are only analogues of those on a surface. The reaction was listed by rule, so the same pair may react faster in another way, and its molecules may never have been made. Each is taken as a monomer, though some, such as BH3 and many of Al's, dimerise. Formulas show which atoms are joined, and no multiple bonds.", "method": {"program": "PySCF 2.15.1, in Gaussian basis sets with density fitting. Elements beyond Kr have scalar-relativistic core potentials, and lighter ones no relativity.", "search": "The learned potential OrbMol-v2 searched each molecule's shapes, conformers and spins. It sought the path from random guesses with the bonds half made, and by drawing the free molecules together, and followed each saddle down on both sides. Isomers of one complex are taken to interconvert freely.", "structures": "The lowest few forms of each molecule and the lowest path's saddles were relaxed in ωB97X-D3(BJ), in def2-TZVP with def2-SVP on C and H. So were that path's intermediates, and the reactants' complex and the deepest one where the potential binds them by over 34 kJ/mol, in one whole spin. That functional also gave the harmonic vibrations (by finite differences), the dipoles, the Mayer bond orders and the Hirshfeld charges, whose free atoms are spherical, spin-restricted Hartree–Fock ones.", "energies": "Single points on those structures in def2-TZVPD, with no counterpoise correction. ωB97M-V is the main method, and each molecule has the spin that is lowest in it. Open shells are unrestricted, and so is a singlet saddle, pair's complex or molecule with a partly filled d shell, where ωB97X-D3(BJ) finds that lower. Those states were tested for stability only in that functional, from which the others start. The d⁰ molecules of Cr, Ru and Os were tested too, unless a doubt says otherwise, but are taken as open shells only where all four functionals prefer that by 8 kJ/mol or more, since exact exchange favours it. Other singlet molecules are restricted and untested. r²SCAN has no exact exchange, and usually puts barriers too low. Spin–orbit coupling is left out, but for the levels of free O, OH and halogen atoms, which are from separate first-order PBE0 runs in our DFT code.", "CCSD(T)": "On restricted Hartree–Fock orbitals with a frozen core, in def2-TZVPP, plus MP2's change on going to def2-QZVPP. It isn't extrapolated to a complete basis. Transition metals' outer s and p shells, and the d shells of Ga to Br and In to I, are correlated in these valence bases with no counterpoise correction, which overbinds their saddles and complexes (by up to 26 kJ/mol, or 39%, in a few tests in MP2).", "thermal_terms": "Ideal gases at 1 bar, of rigid rotors with unscaled harmonic vibrations, each in one conformer. The entropy of modes under about 100 cm⁻¹ is damped by Grimme's formula. All the methods share these terms."}, "known_errors": ["Against measurements on small molecules, ωB97M-V missed three of our five marks. Its reaction enthalpies are off by 7 kJ/mol on average (8%) in 27 cases with no transition metal, which passed, and by 20 (24%) in 14 with one, which missed. Its 16 rates of abstraction are off threefold on average, which passed. Its 12 other rates are off twentyfold, and their changes between like cases by 106%, which missed. The worst are its only two of transition metals: Ti(NMe2)4 with NH3 is ten million times too slow, for no known reason, and Fe(CO)4 with H2, which changes spin, 20,000 times too fast. Its 20 activation energies are off by 7 kJ/mol (42%), which missed. In that order CCSD(T), which lacks that Ti case, is off by 6%, 16%, elevenfold, eightfold and 21%. Four more cases have no calculated rate. Nearly all the rates are of silanes and germanes, and none is of Mo, W, Ru, Rh or Ir, nor of an exchange between centres, a silylation, an addition to an oxo or a transfer of O.", "In 47 random cases with a rate, most of them small, a separate search from other random starts gave one over ten times higher in 1 (2%), by 300,000 times, and over ten times lower in 2.", "DFT refines only the potential's lowest saddle for a stage, unless that fails. "], "molecules": {"Ru(tmm)(CO)2": {"spin": "singlet", "charges_e": ["Ru +0.34"], "dipole_D": 1.52, "symmetry_number": 1}, "CH4": {"spin": "singlet", "reacting_bonds": ["C–H 1.10 Å, order 1.00"], "dipole_D": 0.0, "symmetry_number": 12}, "RuH(CH3)(tmm)(CO)2": {"spin": "singlet", "other_spins_over_it_kJ_mol": {"triplet": {"ωB97M-V": 19.2, "PW6B95-D3(BJ)": 18.8, "PBE0-D3(BJ)": 12.7, "r²SCAN-D4": 5.7}}, "reacting_bonds": ["Ru–C 2.08 Å, order 0.95", "Ru–H 1.56 Å, order 0.82"], "charges_e": ["Ru +0.37"], "dipole_D": 1.89, "symmetry_number": 1}}, "the_parted_bond_in_the_product": "C–H 2.06 Å, order 0.13", "reaction_enthalpy_at_298_K_kJ_mol": {"ωB97M-V": 190.9, "PW6B95-D3(BJ)": 205.5, "PBE0-D3(BJ)": 190.9, "r²SCAN-D4": 182.3, "CCSD(T)": 189.7, "range": "23.2 kJ/mol, 12% of their mean size", "signs": "agree"}, "of_which_zero_point_kJ_mol": -4.7, "reaction_entropy_at_298_K_J_mol_K": -127.1, "ωB97M-V_reaction_free_energy_at_1_bar_kJ_mol": {"100 °C": 238.6, "200 °C": 251.4, "300 °C": 263.9, "400 °C": 276.1}, "paths": [{"whole_spin": "singlet", "tries": 264, "path": "None was found, which doesn't show that the reaction is slow.", "lowest_complexes_found": [{"what": "the reactants' complex", "enthalpy_over_the_free_reactants_at_298_K_kJ_mol": {"ωB97M-V": -36.1, "PW6B95-D3(BJ)": -29.2, "PBE0-D3(BJ)": -34.9, "r²SCAN-D4": -35.3, "range": "6.9 kJ/mol, 20% of their mean size", "signs": "agree"}, "entropy_at_298_K_J_mol_K": -118.3, "parting": ["C–H 1.13 Å, order 0.86"], "forming": ["Ru–C 2.66 Å, order 0.20", "Ru–H 1.98 Å, order 0.13"], "charge_on_the_first_reactants_atoms_e": -0.05}]}], "doubts": ["Some of these results are doubtful; see the notes after them."], "notes_on_the_results": {"doubts": ["In ωB97X-D3(BJ) RuH(CH3)(tmm)(CO)2 has a singlet form at least 240 kJ/mol lower, in which a new C–H bond has formed, so it may not last."]}, "run_times": ["search over shapes, conformers and spins, with the learned potential OrbMol-v2, 3 runs (5 to 20 atoms): 9 to 314 s each on 4 vCPUs (AMD EPYC, Intel Xeon).", "ωB97X-D3(BJ) relaxations and vibrations, and single points in four functionals, in PySCF, 2 runs (15 to 20 atoms): 1,134 to 4,912 s each on 8 vCPUs (AMD EPYC, Intel Xeon).", "ωB97X-D3(BJ) relaxations and vibrations, and single points in four functionals, in PySCF (5 atoms): 15 s on 4 vCPUs (AMD EPYC).", "search for a reaction's path, with the learned potential OrbMol-v2, 2 runs (20 atoms): 822 to 1,835 s each on 16 vCPUs (AMD EPYC).", "ωB97X-D3(BJ) relaxation of a complex, its vibrations, and single points in four functionals, in PySCF (20 atoms): 2,112 s on 8 vCPUs (Intel Xeon).", "CCSD(T) in a triple-zeta basis, and MP2 in that and a quadruple-zeta one, in PySCF, 2 runs (15 to 20 atoms): 3,468 to 9,743 s each on 32 vCPUs (AMD EPYC, Intel Xeon).", "CCSD(T) in a triple-zeta basis, and MP2 in that and a quadruple-zeta one, in PySCF (5 atoms): 7 s on 4 vCPUs (AMD EPYC)."]}